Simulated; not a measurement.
{"formula": "TlGaSi3O8", "space_group": "P-1", "property": "orbital make-up of the electronic states", "method": {"name": "r²SCAN, with Löwdin's projections of the states", "program": "our DFT code", "known_error": "In our tests on 61 crystals, our DFT code and VASP agreed within 0.05 eV on a centre and 1 point on a share nine times in ten, but another choice of orbitals often changes a share by 10 to 60% of itself, and typically moves a centre by 0.1 eV, or by 0.3 for an early metal's d and 0.7 for a metal's p."}, "notes": ["Our DFT code projects the states on free atoms' orbitals, made orthogonal by Löwdin's method, and our own script averages over energy, so counts and shares are approximate.", "A shell's centre is the mean energy of the middle 80% of its filled states, over all its element's atoms, and its marks are the means around their 10% and 90% points. Its count includes its share of the bonds, so a formally empty shell has one too.", "What a shell has below the lowest energy that is counted, as in the 2s bands of N, O and F, is left out, so its count can be short.", "Energies are from the valence-band top, and states are counted down to −12 eV, or −17 for Tl 6s and Ga 4s. A shell may have gaps between its marks, so its centre is a mean and needn't be a level. Weight in a distant band can pull a mark far out, and the centre too.", "The shares of the highest filled and the lowest empty state are means over any states that are degenerate with them. Those within 0.3 eV can differ, since a flatter band nearby can outweigh that state.", "The rest of the states lies in shells that aren't named, such as most elements' outer s, or in no orbital, as between the atoms.", "These states are calculated without spin–orbit coupling, which would split Tl 6p.", "The remaining notes are on the crystal's structure and ground state.", "The gap in r²SCAN is typically 20 to 30% too narrow, by our tests.", "With spin–orbit coupling a gap in r²SCAN is usually too narrow, so it needn't be nearer the real one than the gap without."], "structure": {"cell": {"a": 7.313, "b": 7.746, "c": 8.091, "alpha": 110.57, "beta": 106.18, "gamma": 104.4}, "sites": [["Tl", "2i", 0.1585, 0.3011, 0.2767], ["Ga", "2i", 0.207, 0.8152, 0.2004], ["Si", "2i", 0.2395, 0.1952, 0.8173], ["Si", "2i", 0.3206, 0.6024, 0.8454], ["Si", "2i", 0.3466, 0.8356, 0.6044], ["O", "2i", 0.0331, 0.1415, 0.8546], ["O", "2i", 0.1833, 0.6459, 0.9656], ["O", "2i", 0.2395, 0.9968, 0.66], ["O", "2i", 0.2593, 0.7157, 0.3727], ["O", "2i", 0.2659, 0.3628, 0.7388], ["O", "2i", 0.2661, 0.6665, 0.673], ["O", "2i", 0.4066, 0.0605, 0.2901], ["O", "2i", 0.433, 0.2824, 0.0231]], "relaxed_in": "r²SCAN", "starting_structure": "a guess, made by putting other elements into another crystal's structure, and relaxing or resizing it with learned potentials"}, "values": {"filled_shells": {"Tl 6s": {"electrons_per_atom": 1.9, "centre_eV": -1.98, "lower_mark_eV": -4.0, "upper_mark_eV": -0.1}, "Tl 6p": {"electrons_per_atom": 0.4, "centre_eV": -2.29, "lower_mark_eV": -4.1, "upper_mark_eV": -0.8}, "Ga 4s": {"electrons_per_atom": 0.5, "centre_eV": -6.25, "lower_mark_eV": -7.8, "upper_mark_eV": -3.9}, "Ga 4p": {"electrons_per_atom": 0.8, "centre_eV": -3.78, "lower_mark_eV": -5.2, "upper_mark_eV": -1.8}, "Si 3p": {"electrons_per_atom": 0.9, "centre_eV": -4.7, "lower_mark_eV": -7.2, "upper_mark_eV": -2.1}, "O 2p": {"electrons_per_atom": 5.1, "centre_eV": -2.79, "lower_mark_eV": -6.6, "upper_mark_eV": -0.7}}, "shares_within_0.3_eV_of_the_valence_band_top_percent": {"O 2p": 69, "Tl 6s": 27, "Tl 6p": 1, "Si 3p": 1, "the rest": 3}, "shares_within_0.3_eV_of_the_conduction_band_bottom_percent": {"Tl 6p": 78, "O 2p": 6, "Ga 4p": 3, "Si 3p": 2, "Ga 4s": 1, "Tl 6s": 1, "the rest": 10}, "shares_of_the_highest_filled_state_percent": {"O 2p": 67, "Tl 6s": 30, "the rest": 2}, "shares_of_the_lowest_empty_state_percent": {"Tl 6p": 75, "O 2p": 4, "Ga 4p": 3, "Ga 4s": 2, "Tl 6s": 2, "Si 3p": 1, "the rest": 12}}, "ground_state": {"method": "r²SCAN", "program": "our DFT code", "energy_above_hull_meV_per_atom": 0, "magnetic_order": "none"}, "run_times": {"this_property": ["Our DFT code, r²SCAN single point with density of states (26 atoms, 4×4×4 k-mesh, 648-point k-mesh for the density of states): 58 s on 16 vCPUs (AMD EPYC)."]}}